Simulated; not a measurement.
{"material": "P-31m Ta₂N(0001) on P4₁2₁2 TeO₂(100)", "family": "metals on semiconductors and insulators", "design": {"substrate": "TeO2", "film": "Ta2N", "fit": 1}, "method": "One abrupt interface between two stoichiometric slabs in vacuum, at 0 K, with the film strained to the substrate. Indices are on the axes of each space group's standard setting. Each crystal was relaxed beforehand in r²SCAN+rVV10 in VASP. The learned potential PET-MAD ranked its faces and endings, and with D3 chose the arrangement, and but for magnetic metals and some other magnets set the film's thinning and inner displacements and each slab's far face, which DFT holds as they are. r²SCAN+rVV10 in our DFT code (PAW, 480 eV, dipole correction) relaxed up to 6 Å on each side of the interface, and the same atoms of each slab alone, for up to three pairs of endings. The values are those of the pair with the highest work of separation less the cost of its two cuts, which is the potential's less what the bare slabs gain in DFT. Band edges are those of the unstrained bulk crystals in HSE06, plus any spin–orbit shift from r²SCAN in VASP, lined up by the atoms' potentials in each slab's middle, and followed to the interface along any field there.", "check_against_measurements": {"summary": "The barriers were compared with published measurements on 249 pairs, whatever face was measured and with a pair's two barriers related by its measured gap, and were 0.45 eV off for electrons and 0.53 for holes (root mean square), with the largest misses on wide gaps. Their differences between two substrates under one metal beat predicting none, though for electrons only narrowly without the gaps of over 5 eV, but those between two metals on one substrate didn't: they were 0.44 eV off against 0.38, though 70% of those measured at 0.2 eV or more had the right sign. The works were compared with those of 62 pairs, mostly from liquid drops on ceramics or glass and then raised by 28% (the median by which the solid metals' calculated surface energies exceed their liquids' measured surface tensions), and were 0.76 J/m² too high on average, most of all on nitrides, SiC and diamond, and their differences were worse than predicting none (1.04 against 0.54 J/m²). The dipole is unchecked. Where two metals' barriers were calculated to differ by 0.65 eV or more, the measured difference was typically a third of that, so a ranking of metals is the calculation's, and may not hold in real contacts. The 25 electron barriers that were calculated at 0.6 eV or less, with 1.5 eV or more for holes, were 0.5 eV too low on average. About a fifth of the library was added after this comparison: most of its magnets, ordered alloys and semimetals, every crystal of over 24 atoms, and those with Pr, Nd or a noble gas. Eleven electron barriers with those metals, seven of them Cr's, were then 0.77 eV off, or 0.43 without Cr on BN, which was 2.2 eV too low. Three more were stopped unfinished.", "properties": {"electron barrier": {"bar": "missed, with an error in a change of substrate of 0.63 eV, against a bar of 0.40 and 1.31 for predicting no change", "least_change_taken_as_resolved": "0.65 eV"}, "hole barrier": {"bar": "missed, with an error in a change of substrate of 0.80 eV, against a bar of 0.40 and 1.71 for predicting no change", "least_change_taken_as_resolved": "0.8 eV"}}, "failed": {"a barrier's change between two metals on one substrate": "an error of 0.44 eV, against a bar of 0.40 and 0.38 for predicting no change", "work of separation": "an error in a change of 1.04 J/m², against a bar of 0.45 and 0.54 for predicting no change"}}, "known_limit": "Against measurements of liquid metals on crystals with a gap, this method's works of separation did worse than predicting no change. They are those of ideal, clean faces, and can be many times the measured ones, above all on diamond, SiC and nitrides.", "warnings": ["Nothing tests how far the two crystals would react in time, or whether this interface could be grown. Other faces, endings or oxygen contents can give very different values."], "caution": "Some of these results are doubtful; see the notes after them.", "substrate": {"formula": "TeO2", "space_group": "P4_12_12", "lattice_lengths_A": [4.776, 4.776, 7.6], "face": "(100)", "cells_in_the_ending": 1, "outer_planes_before_relaxing": "Te, O at 0.5 Å, O₂ at 1.1 Å, O at 1.6 Å (the cut goes through a plane of Te₂, and leaves it partly filled, with Te)", "on_the_relaxed_bare_face": "each element's outermost atom lies at a depth of 0.0 Å for Te and 0.2 Å for O", "hse06_gap_eV": 4.13, "r2scan_rvv10_gap_without_spin_orbit_coupling_eV": 3.46, "spin_orbit_coupling_included": true, "bare_ionisation_energy_eV": 6.53, "bare_electron_affinity_eV": 2.41}, "film": {"formula": "Ta2N", "space_group": "P-31m", "lattice_lengths_A": [5.279, 5.279, 4.923], "face": "(0001)", "cells_in_the_ending": 1, "outer_planes_before_relaxing": "Ta₃, N at 1.2 Å, Ta₃ at 2.4 Å", "on_the_relaxed_bare_face": "each element's outermost atom lies at a depth of 0.0 Å for Ta and 1.3 Å for N", "note": "The lattice lengths are the unstrained crystal's, and the bare levels the strained film's.", "bare_work_function_eV": 4.9}, "fit": "3 cells of Ta₂N(0001) on 2 of TeO₂(100), with [1-100] along [011], in 72.6 Å² and 177 atoms; the film is strained by +4.5% and −4.0% in the plane and +0.4% along its normal", "values": {"electron_barrier_eV": 1.2, "hole_barrier_eV": 2.93, "work_of_separation_J_per_m2": 5.49, "shortest_distance_across_A": 1.98, "interface_dipole_eV": 1.29}, "standard_errors": {}, "definitions": {"electron_barrier_eV": "The substrate's conduction edge less the Fermi level.", "hole_barrier_eV": "The Fermi level less the substrate's valence edge.", "work_of_separation_J_per_m2": "The energy to part the interface into two relaxed slabs, with the film still strained.", "shortest_distance_across_A": "The shortest distance between an atom of the substrate and one of the film.", "interface_dipole_eV": "How far joining raises the film's levels against the substrate's, from where a common vacuum level puts them."}, "search": ["the learned potential PET-MAD, with D3's dispersion, relaxed 64 placings of 3 pairs of endings, and has a work of separation of 5.53 J/m² for this one", "TeO₂ ends, before relaxing and in one cell of its face, in Te, O at 0.5 Å, O₂ at 1.1 Å, O at 1.6 Å (the cut goes through a plane of Te₂, and leaves it partly filled, with Te)", "Ta₂N ends, before relaxing and in one cell of its face, in Ta₃, N at 1.2 Å, Ta₃ at 2.4 Å"], "other_endings": [], "bonding": "shortest distance across 1.98 Å (Ta–O, the film's atom first); contacts within 1.17 times their covalent radii and 0.7 Å of both atoms' shortest: Ta–O 22.0 per nm² at 1.98–2.19 Å, Ta–Te 4.1 per nm² at 2.76–3.15 Å", "structure": {"cell_A": [[4.776, 7.6, 0.0], [-4.776, 7.6, 0.0], [0.0, 0.0, 48.0]], "symbols": "Te O O O O Te Te O O O O Te Te O O O O Te Te O O O O Te Te O O O O Te Te O O O O Te Te O O O O Te Te O O O O Te Te O O O O Te Te O O O O Te Te O O O O Te Te O O O O Te Te O O O O Te Te O O O O Te Te O O O O Te Te O O O O Te N N Ta Ta Ta N Ta Ta Ta N N Ta Ta Ta N Ta Ta Ta N N Ta Ta Ta N Ta Ta Ta N N Ta Ta Ta N Ta Ta Ta N N Ta Ta Ta N Ta Ta Ta N N Ta Ta Ta N Ta Ta Ta N N Ta Ta Ta N Ta Ta Ta N N Ta Ta Ta N Ta Ta Ta N N Ta Ta Ta N Ta Ta Ta", "substrate_atoms": 96, "positions_from_the_learned_potential_A": [[-0.1, 7.51, 7.16], [3.18, 6.4, 7.33], [1.65, 4.14, 8.13], [-0.72, 9.11, 7.9], [0.88, 6.99, 8.72], [2.24, 5.55, 9.12], [-2.3, 9.63, 9.37], [-1.15, 11.01, 9.95], [0.72, 5.25, 10.55], [-1.66, 8.18, 10.46], [1.24, 2.41, 11.01], [0.12, 3.82, 11.62], [-0.13, 7.61, 11.78], [3.52, 6.19, 12.33], [1.73, 4.29, 12.88], [-0.66, 9.01, 12.96], [1.16, 7.11, 13.46], [2.28, 5.7, 14.0], [-2.28, 9.5, 14.22], [-1.16, 10.91, 14.77], [0.66, 5.21, 15.27], [-1.73, 8.09, 15.34], [1.23, 2.39, 15.84], [0.11, 3.8, 16.39], [-0.11, 7.6, 16.61], [3.54, 6.19, 17.16], [1.73, 4.29, 17.66], [-0.66, 9.01, 17.73], [1.16, 7.11, 18.23], [2.28, 5.7, 18.78], [-2.28, 9.5, 19.0], [-1.16, 10.91, 19.54], [0.66, 5.21, 20.04], [-1.73, 8.09, 20.12], [1.23, 2.35, 20.7], [0.14, 3.82, 21.15], [-0.12, 7.78, 21.5], [3.62, 6.17, 21.82], [1.72, 4.41, 22.55], [-0.68, 9.18, 22.59], [1.37, 7.34, 22.97], [2.47, 5.92, 23.46], [-2.55, 9.74, 24.24], [1.95, 3.36, 26.47], [3.45, 5.84, 26.52], [-2.41, 8.25, 25.43], [0.17, 0.95, 26.68], [0.2, 5.96, 25.47], [4.68, 7.51, 7.16], [-1.59, 6.4, 7.33], [1.65, 11.74, 8.13], [-0.72, 1.51, 7.9], [-3.89, 6.99, 8.72], [-2.53, 5.55, 9.12], [2.48, 9.63, 9.37], [-1.15, 3.41, 9.95], [0.72, 12.85, 10.55], [3.12, 8.18, 10.46], [1.24, 10.01, 11.01], [0.12, 11.42, 11.62], [4.64, 7.61, 11.78], [-1.26, 6.19, 12.33], [1.73, 11.89, 12.88], [-0.66, 1.41, 12.96], [-3.62, 7.11, 13.46], [-2.5, 5.7, 14.0], [2.5, 9.5, 14.22], [-1.16, 3.31, 14.77], [0.66, 12.81, 15.27], [3.04, 8.09, 15.34], [1.23, 9.99, 15.84], [0.11, 11.4, 16.39], [4.67, 7.6, 16.61], [-1.23, 6.19, 17.16], [1.73, 11.89, 17.66], [-0.66, 1.41, 17.73], [-3.62, 7.11, 18.23], [-2.5, 5.7, 18.78], [2.5, 9.5, 19.0], [-1.16, 3.31, 19.54], [0.66, 12.81, 20.04], [3.04, 8.09, 20.12], [1.3, 9.98, 20.72], [0.1, 11.39, 21.19], [-0.03, 0.05, 21.3], [-1.22, 6.3, 22.11], [1.53, 12.05, 22.73], [3.85, 8.97, 22.37], [-3.78, 7.26, 23.07], [-2.51, 5.94, 23.64], [3.34, 9.61, 24.15], [0.32, 2.63, 24.5], [-3.15, 5.46, 25.98], [3.17, 7.99, 25.07], [-1.31, 3.29, 26.62], [0.32, 9.63, 25.56], [0.25, 11.24, 40.84], [-1.33, 3.65, 40.83], [0.23, 4.44, 39.87], [3.47, 9.51, 39.88], [1.85, 11.99, 39.97], [1.85, 8.6, 38.66], [-1.34, 5.23, 37.49], [0.26, 2.7, 37.49], [1.85, 10.29, 37.44], [0.22, 11.13, 36.23], [-1.3, 3.53, 36.23], [0.26, 4.38, 34.95], [3.43, 9.44, 34.96], [1.85, 11.96, 35.01], [1.85, 8.58, 33.76], [-1.35, 5.16, 32.56], [0.26, 2.62, 32.56], [1.85, 10.25, 32.49], [0.24, 11.08, 31.28], [-1.33, 3.47, 31.28], [0.22, 4.34, 30.06], [3.45, 9.36, 30.02], [1.84, 11.93, 30.03], [1.86, 8.49, 28.84], [-1.33, 5.11, 27.58], [0.33, 2.64, 27.68], [1.9, 10.19, 27.7], [0.25, 1.11, 40.84], [-1.33, 8.72, 40.83], [0.23, 9.51, 39.87], [-1.3, 6.98, 39.88], [-2.93, 9.46, 39.97], [-2.92, 6.07, 38.66], [-1.34, 10.3, 37.49], [0.26, 7.76, 37.49], [-2.93, 7.76, 37.44], [0.22, 1.0, 36.23], [-1.3, 8.6, 36.23], [0.26, 9.45, 34.95], [-1.34, 6.91, 34.96], [-2.92, 9.43, 35.01], [-2.93, 6.05, 33.76], [-1.35, 10.22, 32.56], [0.27, 7.69, 32.57], [-2.92, 7.7, 32.49], [0.22, 0.91, 31.28], [-1.31, 8.53, 31.28], [0.28, 9.35, 30.08], [-1.34, 6.86, 29.98], [-2.96, 9.36, 30.09], [-2.9, 6.02, 28.74], [-1.33, 10.19, 27.73], [0.24, 7.67, 27.65], [-2.91, 7.68, 27.39], [0.25, 6.18, 40.84], [3.45, 6.18, 40.83], [0.23, 14.58, 39.87], [-1.3, 12.05, 39.88], [1.85, 6.92, 39.97], [1.85, 3.54, 38.66], [3.44, 7.76, 37.49], [0.26, 12.83, 37.49], [1.85, 5.23, 37.44], [0.22, 6.07, 36.23], [3.47, 6.07, 36.23], [0.26, 14.51, 34.95], [-1.34, 11.98, 34.96], [1.85, 6.9, 35.01], [1.85, 3.52, 33.76], [3.43, 7.69, 32.56], [0.27, 12.76, 32.56], [1.84, 5.18, 32.5], [0.21, 6.03, 31.29], [3.5, 6.02, 31.3], [0.27, 14.44, 29.95], [-1.37, 11.9, 30.11], [1.88, 6.84, 30.07], [1.81, 3.5, 28.95], [3.4, 7.64, 27.52], [0.3, 12.76, 27.48], [1.86, 5.12, 27.59]], "relaxed_positions_A": [[-0.1, 7.51, 7.16], [3.18, 6.4, 7.33], [1.65, 4.14, 8.13], [-0.72, 9.11, 7.9], [0.88, 6.99, 8.72], [2.24, 5.55, 9.12], [-2.3, 9.63, 9.37], [-1.15, 11.01, 9.95], [0.72, 5.25, 10.55], [-1.66, 8.18, 10.46], [1.24, 2.41, 11.01], [0.12, 3.82, 11.62], [-0.13, 7.61, 11.78], [3.52, 6.19, 12.33], [1.73, 4.29, 12.88], [-0.66, 9.01, 12.96], [1.16, 7.11, 13.46], [2.28, 5.7, 14.0], [-2.28, 9.5, 14.22], [-1.16, 10.91, 14.77], [0.66, 5.21, 15.27], [-1.73, 8.09, 15.34], [1.23, 2.39, 15.84], [0.11, 3.8, 16.39], [-0.11, 7.6, 16.61], [3.54, 6.19, 17.16], [1.73, 4.29, 17.66], [-0.66, 9.01, 17.73], [1.16, 7.11, 18.23], [2.28, 5.7, 18.78], [-2.28, 9.5, 19.0], [-1.16, 10.91, 19.54], [0.66, 5.21, 20.04], [-1.73, 8.09, 20.12], [1.23, 2.38, 20.63], [0.15, 3.82, 21.19], [-0.07, 7.75, 21.49], [3.42, 6.16, 21.73], [1.61, 4.34, 22.52], [-0.59, 9.14, 22.55], [1.28, 7.24, 22.95], [2.43, 5.82, 23.51], [-2.72, 9.5, 24.04], [1.85, 3.35, 26.7], [3.55, 5.83, 26.82], [-2.53, 8.12, 25.44], [0.03, 0.83, 26.8], [0.23, 6.04, 25.6], [4.68, 7.51, 7.16], [-1.59, 6.4, 7.33], [1.65, 11.74, 8.13], [-0.72, 1.51, 7.9], [-3.89, 6.99, 8.72], [-2.53, 5.55, 9.12], [2.48, 9.63, 9.37], [-1.15, 3.41, 9.95], [0.72, 12.85, 10.55], [3.12, 8.18, 10.46], [1.24, 10.01, 11.01], [0.12, 11.42, 11.62], [4.64, 7.61, 11.78], [-1.26, 6.19, 12.33], [1.73, 11.89, 12.88], [-0.66, 1.41, 12.96], [-3.62, 7.11, 13.46], [-2.5, 5.7, 14.0], [2.5, 9.5, 14.22], [-1.16, 3.31, 14.77], [0.66, 12.81, 15.27], [3.04, 8.09, 15.34], [1.23, 9.99, 15.84], [0.11, 11.4, 16.39], [4.67, 7.6, 16.61], [-1.23, 6.19, 17.16], [1.73, 11.89, 17.66], [-0.66, 1.41, 17.73], [-3.62, 7.11, 18.23], [-2.5, 5.7, 18.78], [2.5, 9.5, 19.0], [-1.16, 3.31, 19.54], [0.66, 12.81, 20.04], [3.04, 8.09, 20.12], [1.22, 9.96, 20.61], [0.1, 11.36, 21.17], [-0.13, -0.07, 21.28], [-1.28, 6.3, 22.12], [1.78, 11.79, 22.54], [3.95, 8.99, 22.34], [-3.98, 6.79, 22.99], [-2.53, 5.74, 23.5], [3.3, 9.3, 24.14], [0.2, 2.48, 24.61], [-3.06, 5.68, 26.49], [3.39, 7.53, 24.63], [-1.27, 3.32, 26.75], [0.21, 10.11, 25.82], [0.22, 11.33, 41.05], [-1.35, 3.73, 41.04], [0.2, 4.53, 40.08], [3.45, 9.6, 40.09], [1.82, 12.07, 40.17], [1.83, 8.68, 38.87], [-1.36, 5.31, 37.7], [0.24, 2.78, 37.7], [1.82, 10.37, 37.65], [0.2, 11.22, 36.44], [-1.33, 3.61, 36.44], [0.23, 4.46, 35.16], [3.41, 9.53, 35.16], [1.82, 12.04, 35.22], [1.82, 8.66, 33.97], [-1.37, 5.23, 32.75], [0.23, 2.69, 32.77], [1.82, 10.29, 32.69], [0.19, 11.16, 31.48], [-1.31, 3.55, 31.48], [0.19, 4.42, 30.17], [3.42, 9.44, 30.26], [1.84, 12.01, 30.27], [1.82, 8.53, 29.11], [-1.37, 5.12, 27.76], [0.3, 2.52, 27.87], [2.01, 10.16, 27.86], [0.22, 1.19, 41.05], [-1.35, 8.8, 41.04], [0.2, 9.59, 40.08], [-1.33, 7.06, 40.09], [-2.96, 9.54, 40.17], [-2.95, 6.15, 38.87], [-1.36, 10.38, 37.7], [0.24, 7.85, 37.7], [-2.95, 7.84, 37.65], [0.2, 1.08, 36.44], [-1.33, 8.68, 36.44], [0.23, 9.53, 35.16], [-1.37, 6.99, 35.16], [-2.95, 9.51, 35.22], [-2.95, 6.13, 33.97], [-1.35, 10.3, 32.78], [0.23, 7.76, 32.77], [-2.95, 7.76, 32.7], [0.18, 0.98, 31.51], [-1.3, 8.6, 31.51], [0.25, 9.46, 30.24], [-1.38, 6.98, 30.14], [-2.95, 9.45, 30.37], [-2.92, 6.08, 28.97], [-1.53, 9.99, 27.96], [0.28, 7.69, 27.83], [-2.92, 7.61, 27.32], [0.22, 6.26, 41.05], [3.42, 6.27, 41.04], [0.2, 14.66, 40.08], [-1.33, 12.13, 40.09], [1.82, 7.0, 40.17], [1.83, 3.62, 38.87], [3.41, 7.84, 37.7], [0.24, 12.91, 37.7], [1.82, 5.31, 37.65], [0.2, 6.15, 36.44], [3.45, 6.15, 36.44], [0.23, 14.59, 35.16], [-1.37, 12.06, 35.16], [1.82, 6.98, 35.22], [1.82, 3.6, 33.97], [3.42, 7.74, 32.77], [0.24, 12.83, 32.76], [1.81, 5.21, 32.68], [0.15, 6.07, 31.47], [3.49, 6.07, 31.48], [0.26, 14.55, 30.15], [-1.36, 12.01, 30.21], [1.82, 6.9, 30.33], [1.79, 3.5, 29.15], [3.39, 7.58, 27.9], [0.35, 12.59, 27.81], [1.89, 5.09, 27.74]], "largest_force_eV_per_A": 0.047}, "notes_on_the_results": {"warnings": ["TeO₂'s bare levels, and so the dipole, are those of its partly filled plane, and may be far from a real surface's. So may the line-up, where the crystals hardly bond.", "The joined cell has rearranged, moving an atom of O in TeO₂ by 3.6 Å, and another search could end elsewhere.", "The crystals have begun to react or mix, and the values include that. These atoms have lost at least half of their shortest bonds to their own crystal, and are bonded to the other: 5 O of TeO₂ (from Te to Ta) and 2 Te of TeO₂ (from O to Ta)."]}, "run_times": ["structure search with the learned potential PET-MAD and D3 (177 atoms): 624 s on 16 vCPUs (AMD EPYC).", "r²SCAN+rVV10 potentials and edges of a bulk crystal in our DFT code (12 atoms): 5 s on 16 vCPUs (AMD EPYC).", "HSE06 band edges of a bulk crystal in our DFT code (12 atoms): 10 s on 16 vCPUs (AMD EPYC).", "r²SCAN+rVV10 relaxation of a slab in our DFT code, 3 runs (81 to 177 atoms): 60 to 624 s each on 16 vCPUs (AMD EPYC).", "r²SCAN+rVV10 single point of a slab in our DFT code, 3 runs (81 to 177 atoms): 85 to 696 s each on 16 vCPUs (AMD EPYC, Intel Xeon)."]}